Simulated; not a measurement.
{"material": "Fm-3m Rh(111) on P6₃mc BeO(0001)A", "family": "metals on semiconductors and insulators", "design": {"substrate": "BeO", "film": "Rh", "fit": 1}, "method": "One abrupt interface between two stoichiometric slabs in vacuum, at 0 K, with the film strained to the substrate. Indices are on the axes of each space group's standard setting. Each crystal was relaxed beforehand in r²SCAN+rVV10 in VASP. The learned potential PET-MAD ranked its faces and endings, and with D3 chose the arrangement, and but for magnetic metals and some other magnets set the film's thinning and inner displacements and each slab's far face, which DFT holds as they are. r²SCAN+rVV10 in our DFT code (PAW, 480 eV, dipole correction) relaxed up to 6 Å on each side of the interface, and the same atoms of each slab alone, for up to three pairs of endings. The values are those of the pair with the highest work of separation less the cost of its two cuts, which is the potential's less what the bare slabs gain in DFT. Band edges are those of the unstrained bulk crystals in HSE06, plus any spin–orbit shift from r²SCAN in VASP, lined up by the atoms' potentials in each slab's middle, and followed to the interface along any field there.", "check_against_measurements": {"summary": "The barriers were compared with published measurements on 249 pairs, whatever face was measured and with a pair's two barriers related by its measured gap, and were 0.45 eV off for electrons and 0.53 for holes (root mean square), with the largest misses on wide gaps. Their differences between two substrates under one metal beat predicting none, though for electrons only narrowly without the gaps of over 5 eV, but those between two metals on one substrate didn't: they were 0.44 eV off against 0.38, though 70% of those measured at 0.2 eV or more had the right sign. The works were compared with those of 62 pairs, mostly from liquid drops on ceramics or glass and then raised by 28% (the median by which the solid metals' calculated surface energies exceed their liquids' measured surface tensions), and were 0.76 J/m² too high on average, most of all on nitrides, SiC and diamond, and their differences were worse than predicting none (1.04 against 0.54 J/m²). The dipole is unchecked. Where two metals' barriers were calculated to differ by 0.65 eV or more, the measured difference was typically a third of that, so a ranking of metals is the calculation's, and may not hold in real contacts. The 25 electron barriers that were calculated at 0.6 eV or less, with 1.5 eV or more for holes, were 0.5 eV too low on average. About a fifth of the library was added after this comparison: most of its magnets, ordered alloys and semimetals, every crystal of over 24 atoms, and those with Pr, Nd or a noble gas. Eleven electron barriers with those metals, seven of them Cr's, were then 0.77 eV off, or 0.43 without Cr on BN, which was 2.2 eV too low. Three more were stopped unfinished.", "properties": {"electron barrier": {"bar": "missed, with an error in a change of substrate of 0.63 eV, against a bar of 0.40 and 1.31 for predicting no change", "least_change_taken_as_resolved": "0.65 eV"}, "hole barrier": {"bar": "missed, with an error in a change of substrate of 0.80 eV, against a bar of 0.40 and 1.71 for predicting no change", "least_change_taken_as_resolved": "0.8 eV"}}, "failed": {"a barrier's change between two metals on one substrate": "an error of 0.44 eV, against a bar of 0.40 and 0.38 for predicting no change", "work of separation": "an error in a change of 1.04 J/m², against a bar of 0.45 and 0.54 for predicting no change"}}, "known_limit": "Against measurements of liquid metals on crystals with a gap, this method's works of separation did worse than predicting no change. They are those of ideal, clean faces, and can be many times the measured ones, above all on diamond, SiC and nitrides.", "warnings": ["Nothing tests whether the two crystals would react, or whether this interface could be grown. Other faces, endings or oxygen contents can give very different values."], "caution": "Some of these results are doubtful; see the notes after them.", "substrate": {"formula": "BeO", "space_group": "P6_3mc", "lattice_lengths_A": [2.689, 2.689, 4.366], "face": "(0001)A", "cells_in_the_ending": 4, "outer_planes_before_relaxing": "Be₃, O₄ at 0.5 Å, Be₄ at 2.2 Å, O₄ at 2.7 Å", "hse06_gap_eV": 9.59, "r2scan_rvv10_gap_without_spin_orbit_coupling_eV": 8.51, "spin_orbit_coupling_included": false, "bare_ionisation_energy_eV": 7.41, "bare_electron_affinity_eV": -2.19}, "film": {"formula": "Rh", "space_group": "Fm-3m", "lattice_lengths_A": [3.795, 3.795, 3.795], "face": "(111)", "cells_in_the_ending": 1, "outer_planes_before_relaxing": "Rh, Rh at 2.2 Å", "note": "The lattice lengths are the unstrained crystal's, and the bare levels the strained film's.", "bare_work_function_eV": 5.22}, "fit": "4 cells of Rh(111) on 4 of BeO(0001)A, with [01-1] along [11-20], in 25.0 Å² and 96 atoms; the film is strained by +0.2% and +0.2% in the plane and +0.1% along its normal", "values": {"electron_barrier_eV": 5.56, "hole_barrier_eV": 4.03, "work_of_separation_J_per_m2": 1.39, "shortest_distance_across_A": 2.33, "interface_dipole_eV": 1.84}, "standard_errors": {"electron_barrier_eV": 0.22, "hole_barrier_eV": 0.22, "interface_dipole_eV": 0.22}, "definitions": {"electron_barrier_eV": "The substrate's conduction edge less the Fermi level.", "hole_barrier_eV": "The Fermi level less the substrate's valence edge.", "work_of_separation_J_per_m2": "The energy to part the interface into two relaxed slabs, with the film still strained.", "shortest_distance_across_A": "The shortest distance between an atom of the substrate and one of the film.", "interface_dipole_eV": "How far joining raises the film's levels against the substrate's, from where a common vacuum level puts them.", "standard_errors": "Rough allowances for tied endings, a field in a slab, charge in r²SCAN's bands or a semimetal's gap on the k-mesh. They aren't statistical, and leave out the method's own error."}, "search": ["the learned potential PET-MAD, with D3's dispersion, relaxed 32 placings of 2 pairs of endings, and has a work of separation of 1.77 J/m² for this one", "BeO(0001)A is made neutral by a partly filled outer plane, and ends, before relaxing and in 4 cells of its face, in Be₃, O₄ at 0.5 Å, Be₄ at 2.2 Å, O₄ at 2.7 Å"], "other_endings": ["in the same DFT with BeO ending in O, Be₄ at 1.7 Å, O₄ at 2.2 Å, which ranks 0.06 J/m² behind: electron barrier 4.78 eV, hole barrier 4.82 eV, dipole +0.18 eV and work of separation 1.79 J/m² (its joined cell's furthest atom, of O, moved 0.24 Å; less sure, for a field in a slab, states deep in a bare slab's gap and a rearranged bare slab)"], "bonding": "shortest distance across 2.33 Å (Rh–O, the film's atom first); contacts within 1.17 times their covalent radii and 0.7 Å of both atoms' shortest: Rh–O 12.0 per nm² at 2.33 Å, Rh–Be 35.9 per nm² at 2.54–2.61 Å", "structure": {"cell_A": [[5.377, 0.0, 0.0], [-2.689, 4.657, 0.0], [0.0, 0.0, 44.8]], "symbols": "Be O O O O Be Be Be Be O O O O Be Be Be Be O O O O Be Be Be Be O O O O Be Be Be Be O O O O Be Be Be Be O O O O Be Be Be Be O O O O Be Be Be Be O O O O Be Be Be Be O O O O Be Be Be Rh Rh Rh Rh Rh Rh Rh Rh Rh Rh Rh Rh Rh Rh Rh Rh Rh Rh Rh Rh Rh Rh Rh Rh", "substrate_atoms": 72, "positions_from_the_learned_potential_A": [[-1.34, 2.33, 6.78], [4.03, 0.87, 7.34], [2.77, 3.06, 7.34], [1.34, 0.78, 7.5], [-0.08, 3.06, 7.34], [1.34, 3.88, 7.73], [2.6, 1.5, 7.99], [-1.34, 3.99, 7.99], [0.09, 1.5, 8.0], [1.34, 3.88, 9.48], [2.69, 1.55, 9.61], [-1.35, 3.88, 9.61], [-0.0, 1.55, 9.61], [4.03, 0.77, 10.11], [2.68, 3.11, 10.11], [1.34, 0.78, 10.14], [0.01, 3.11, 10.11], [4.03, 0.78, 11.76], [2.69, 3.1, 11.76], [1.34, 0.78, 11.76], [-0.0, 3.1, 11.76], [1.34, 3.88, 12.29], [2.69, 1.55, 12.29], [-1.34, 3.88, 12.29], [-0.0, 1.55, 12.29], [1.34, 3.88, 13.94], [2.69, 1.55, 13.94], [-1.34, 3.88, 13.94], [-0.0, 1.55, 13.94], [4.03, 0.78, 14.47], [2.69, 3.1, 14.47], [1.34, 0.78, 14.47], [-0.0, 3.1, 14.47], [4.03, 0.78, 16.12], [2.69, 3.1, 16.12], [1.34, 0.78, 16.12], [-0.0, 3.1, 16.12], [1.34, 3.88, 16.66], [2.69, 1.55, 16.66], [-1.34, 3.88, 16.66], [-0.0, 1.55, 16.66], [1.34, 3.88, 18.31], [2.69, 1.55, 18.31], [-1.34, 3.88, 18.31], [-0.0, 1.55, 18.31], [4.03, 0.78, 18.84], [2.69, 3.1, 18.84], [1.34, 0.78, 18.84], [-0.0, 3.1, 18.84], [4.03, 0.78, 20.49], [2.69, 3.1, 20.49], [1.34, 0.78, 20.49], [-0.0, 3.1, 20.49], [1.34, 3.88, 21.02], [2.69, 1.55, 21.02], [-1.34, 3.88, 21.02], [-0.0, 1.55, 21.02], [1.34, 3.88, 22.68], [2.69, 1.55, 22.68], [-1.34, 3.88, 22.68], [-0.0, 1.55, 22.68], [4.03, 0.74, 23.22], [2.66, 3.12, 23.22], [1.35, 0.77, 23.11], [0.03, 3.12, 23.22], [4.03, 0.82, 24.87], [2.73, 3.08, 24.87], [1.34, 0.77, 24.81], [-0.04, 3.08, 24.87], [2.7, 1.56, 25.15], [-1.35, 3.86, 25.15], [-0.02, 1.56, 25.15], [1.35, 2.33, 38.02], [1.35, 3.88, 35.89], [0.0, 3.11, 33.72], [1.35, 2.33, 31.52], [1.34, 3.88, 29.35], [0.02, 3.12, 27.18], [0.0, 0.0, 38.02], [0.0, 1.55, 35.89], [4.03, 0.78, 33.72], [0.0, 0.0, 31.52], [-0.01, 1.56, 29.35], [4.04, 0.76, 27.18], [-1.34, 2.33, 38.02], [-1.34, 3.88, 35.89], [2.69, 3.11, 33.72], [-1.34, 2.33, 31.52], [-1.34, 3.88, 29.35], [2.68, 3.12, 27.18], [2.69, 0.0, 38.02], [2.69, 1.55, 35.89], [1.35, 0.78, 33.72], [2.69, 0.0, 31.52], [2.7, 1.56, 29.35], [1.35, 0.78, 27.26]], "relaxed_positions_A": [[-1.34, 2.33, 6.78], [4.03, 0.87, 7.34], [2.77, 3.06, 7.34], [1.34, 0.78, 7.5], [-0.08, 3.06, 7.34], [1.34, 3.88, 7.73], [2.6, 1.5, 7.99], [-1.34, 3.99, 7.99], [0.09, 1.5, 8.0], [1.34, 3.88, 9.48], [2.69, 1.55, 9.61], [-1.35, 3.88, 9.61], [-0.0, 1.55, 9.61], [4.03, 0.77, 10.11], [2.68, 3.11, 10.11], [1.34, 0.78, 10.14], [0.01, 3.11, 10.11], [4.03, 0.78, 11.76], [2.69, 3.1, 11.76], [1.34, 0.78, 11.76], [0.0, 3.1, 11.76], [1.34, 3.88, 12.29], [2.69, 1.55, 12.29], [-1.34, 3.88, 12.29], [0.0, 1.55, 12.29], [1.34, 3.88, 13.94], [2.69, 1.55, 13.94], [-1.34, 3.88, 13.94], [0.0, 1.55, 13.94], [4.03, 0.78, 14.47], [2.69, 3.1, 14.47], [1.34, 0.78, 14.47], [0.0, 3.1, 14.47], [4.03, 0.78, 16.12], [2.69, 3.1, 16.12], [1.34, 0.78, 16.12], [0.0, 3.1, 16.12], [1.34, 3.88, 16.66], [2.69, 1.55, 16.66], [-1.34, 3.88, 16.66], [0.0, 1.55, 16.66], [1.34, 3.88, 18.31], [2.69, 1.55, 18.31], [-1.34, 3.88, 18.31], [0.0, 1.55, 18.31], [4.03, 0.78, 18.84], [2.69, 3.1, 18.84], [1.34, 0.78, 18.84], [0.0, 3.1, 18.84], [4.03, 0.78, 20.49], [2.69, 3.1, 20.49], [1.34, 0.78, 20.49], [0.0, 3.1, 20.49], [1.34, 3.88, 21.02], [2.69, 1.55, 21.02], [-1.34, 3.88, 21.02], [0.0, 1.55, 21.02], [1.34, 3.88, 22.66], [2.69, 1.55, 22.66], [-1.34, 3.88, 22.66], [0.0, 1.55, 22.66], [4.03, 0.75, 23.24], [2.67, 3.12, 23.24], [1.35, 0.78, 23.13], [0.02, 3.12, 23.24], [4.03, 0.83, 24.86], [2.74, 3.08, 24.86], [1.35, 0.78, 24.8], [-0.05, 3.08, 24.86], [2.71, 1.56, 25.18], [-1.34, 3.86, 25.18], [-0.02, 1.56, 25.18], [1.34, 2.33, 38.04], [1.34, 3.88, 35.9], [-0.01, 3.11, 33.74], [1.33, 2.34, 31.54], [1.33, 3.89, 29.37], [0.03, 3.12, 27.19], [-0.01, 0.01, 38.04], [-0.01, 1.56, 35.9], [4.02, 0.78, 33.74], [-0.01, 0.01, 31.54], [-0.02, 1.57, 29.38], [4.04, 0.75, 27.19], [-1.35, 2.33, 38.04], [-1.35, 3.88, 35.9], [2.68, 3.11, 33.74], [-1.36, 2.34, 31.53], [-1.36, 3.88, 29.38], [2.67, 3.12, 27.19], [2.68, 0.01, 38.04], [2.68, 1.56, 35.9], [1.33, 0.78, 33.74], [2.68, 0.01, 31.54], [2.68, 1.57, 29.38], [1.35, 0.77, 27.26]], "largest_force_eV_per_A": 0.059}, "notes_on_the_results": {"warnings": ["The slab of BeO carries a field, by which its levels are put 1.45 eV higher at the interface than in its middle. The values are less sure for that.", "Alone, the slab of BeO has states deep in its gap, as a face that isn't fully reconstructed does. Its bare levels, the dipole and the work may therefore be far from a real surface's."]}, "run_times": ["structure search with the learned potential PET-MAD and D3 (96 atoms): 212 s on 16 vCPUs (Intel Xeon).", "r²SCAN+rVV10 potentials and edges of a bulk crystal in our DFT code (4 atoms): 3 s on 16 vCPUs (AMD EPYC).", "HSE06 band edges of a bulk crystal in our DFT code (4 atoms): 4 s on 16 vCPUs (AMD EPYC).", "r²SCAN+rVV10 relaxation of a slab in our DFT code, 5 runs (24 to 96 atoms): 40 to 251 s each on 16 vCPUs (AMD EPYC, Intel Xeon).", "r²SCAN+rVV10 single point of a slab in our DFT code, 5 runs (24 to 96 atoms): 25 to 338 s each on 16 vCPUs (AMD EPYC, Intel Xeon)."]}